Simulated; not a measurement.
{"formula": "Gd2H4Te", "space_group": "R-3m", "property": "orbital make-up of the electronic states", "method": {"name": "r²SCAN, with Löwdin's projections of the states", "program": "our DFT code", "known_error": "In our tests on 61 crystals, our DFT code and VASP agreed within 0.05 eV on a centre and 1 point on a share nine times in ten, but another choice of orbitals often changes a share by 10 to 60% of itself, and typically moves a centre by 0.1 eV, or by 0.3 for an early metal's d and 0.7 for a metal's p."}, "notes": ["Our DFT code projects the states on free atoms' orbitals, made orthogonal by Löwdin's method, and our own script averages over energy, so counts and shares are approximate.", "A shell's centre is the mean energy of the middle 80% of its filled states, over all its element's atoms, and its marks are the means around their 10% and 90% points. Its count includes its share of the bonds, so a formally empty shell has one too.", "r²SCAN puts Gd's filled 4f states about 3 eV too high, and its empty ones too low.", "Energies are from the valence-band top, and states are counted down to −12 eV, or −17 for Gd 5d, Te 5s and Te 5p. A shell may have gaps between its marks, so its centre is a mean and needn't be a level. Weight in a distant band can pull a mark far out, and the centre too.", "The shares of the highest filled and the lowest empty state are means over any states that are degenerate with them. Those within 0.3 eV can differ, since a flatter band nearby can outweigh that state.", "The rest of the states lies in shells that aren't named, such as most elements' outer s, or in no orbital, as between the atoms. Most metals' empty p shells aren't projected on, so their neighbours' counts and shares take in part of that weight.", "The d shell of Gd is wide enough to take in part of the neighbours' states, so its weight in the filled states can be too high.", "These states are calculated without spin–orbit coupling, which would split Gd 4f and Te 5p.", "The remaining notes are on the crystal's structure and ground state.", "The gap in r²SCAN is typically 20 to 30% too narrow, by our tests.", "r²SCAN can choose the wrong magnetic order, or give one to a crystal that really has none."], "structure": {"cell": {"a": 3.891, "c": 22.883}, "sites": [["Gd", "6c", 0, 0, 0.2369], ["H", "6c", 0, 0, 0.1379], ["H", "6c", 0, 0, 0.4358], ["Te", "3a", 0, 0, 0]], "relaxed_in": "r²SCAN", "starting_structure": "a guess, made by putting other elements into a structure that a learned potential had relaxed, and scaling its cell"}, "values": {"filled_shells": {"Gd 5d": {"electrons_per_atom": 2.0, "centre_eV": -3.12, "lower_mark_eV": null, "upper_mark_eV": -1.3}, "Gd 4f": {"electrons_per_atom": 7.1, "centre_eV": -4.91, "lower_mark_eV": -5.0, "upper_mark_eV": -4.8}, "H 1s": {"electrons_per_atom": 1.2, "centre_eV": -3.58, "lower_mark_eV": -5.4, "upper_mark_eV": -1.9}, "Te 5s": {"electrons_per_atom": 1.6, "centre_eV": -10.77, "lower_mark_eV": -11.3, "upper_mark_eV": -9.8}, "Te 5p": {"electrons_per_atom": 4.4, "centre_eV": -2.21, "lower_mark_eV": -4.3, "upper_mark_eV": -0.8}}, "shares_within_0.3_eV_of_the_valence_band_top_percent": {"Te 5p": 42, "H 1s": 32, "Gd 5d": 17, "Gd 4f": 9, "the rest": 1}, "shares_within_0.3_eV_of_the_conduction_band_bottom_percent": {"Gd 5d": 51, "Gd 4f": 39, "Te 5p": 4, "H 1s": 1, "Te 5s": 1, "the rest": 4}, "shares_of_the_highest_filled_state_percent": {"Te 5p": 40, "H 1s": 37, "Gd 4f": 11, "Gd 5d": 10, "the rest": 1}, "shares_of_the_lowest_empty_state_percent": {"Gd 5d": 64, "Gd 4f": 27, "Te 5p": 4, "the rest": 5}}, "ground_state": {"method": "r²SCAN", "program": "our DFT code", "energy_above_hull_meV_per_atom": 15, "magnetic_order": "antiferromagnetic"}, "notes_on_the_results": {"notes": ["Part of Gd 5d lies far down, among the s bands, which pull its lower mark down to −6.2 eV, so that isn't given as a value."]}, "run_times": {"this_property": ["Our DFT code, r²SCAN single point with density of states (14 atoms, 196 k-points, 2,025-point k-mesh for the density of states, spin-polarised): 85 s on 16 vCPUs (Intel Xeon)."]}}